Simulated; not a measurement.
{"series": "Ordered monolayers: R = 1H,1H,2H,2H-perfluorohexyl; bare W(110); 2.36 molecules per nm²", "what_changes": "the head", "about": "These values are gathered from the members' own records, and the series may have further members that aren't given here. A pair of members is compared in the methods that have both. The methods disagree on it if two put it in opposite orders, each by more than any stated margin, and it's otherwise too close to tell if one is within that margin. Signs are counted likewise. A percentage is null where the mean size is within the margin. Agreement between methods doesn't show that they're right.", "quantities": [{"quantity": "the energy of the equation, per molecule, in eV", "methods_and_checks": ["Plane-wave PAW DFT in VASP 6.6.1, at 0 K with no vibrations. rev-vdW-DF2 relaxed the structures, and r²SCAN+rVV10, optB88-vdW and BEEF-vdW are single points on those. These calculations missed our marks against measured monolayers, as their changes of work function are off by 69 to 87%, mostly too negative, and their energies are unchecked. A second, harder search of 55 random layers found a packing over 0.1 eV lower for 3 of them, by up to 0.3 eV (16%). It moved their changes of work function, which depend strongly on the packing, by about 0.14 eV (12%) on average, and by up to 1.6 eV."], "members": [{"member": "R–COOH → RCOO* + ½ H₂", "note": "A carboxylate has bent over, and binds through its carbon too, with two single C–O bonds. Its dipole is unlike the upright form's.", "rev-vdW-DF2": -2.74, "r²SCAN+rVV10": -2.96, "optB88-vdW": -2.97, "BEEF-vdW": -2.25}, {"member": "R–PO(OH)₂ → RPO₃H* + ½ H₂", "rev-vdW-DF2": -2.81, "r²SCAN+rVV10": -3.05, "optB88-vdW": -3.1, "BEEF-vdW": -2.43}, {"member": "R–SH → RS* + ½ H₂", "rev-vdW-DF2": -2.85, "r²SCAN+rVV10": -3.15, "optB88-vdW": -2.99, "BEEF-vdW": -2.58}], "agreement": {"margin": 0.1, "all methods": {"on_each_member's_sign": {"agree": 3, "disagree": 0}, "on_each_pair's_order": {"agree": 0, "disagree": 1, "too_close_to_tell": 2}}, "r²SCAN+rVV10 against rev-vdW-DF2": {"on_each_member's_sign": {"agree": 3, "disagree": 0}, "on_each_pair's_order": {"agree": 1, "disagree": 0, "too_close_to_tell": 2}, "mean_difference": -0.253, "mean_absolute_difference_as_percent_of_the_mean_size": 9.0, "mean_absolute_difference_in_changes_between_members_as_percent_of_their_mean_size": null}, "optB88-vdW against rev-vdW-DF2": {"on_each_member's_sign": {"agree": 3, "disagree": 0}, "on_each_pair's_order": {"agree": 0, "disagree": 0, "too_close_to_tell": 3}, "mean_difference": -0.22, "mean_absolute_difference_as_percent_of_the_mean_size": 7.9, "mean_absolute_difference_in_changes_between_members_as_percent_of_their_mean_size": null}, "BEEF-vdW against rev-vdW-DF2": {"on_each_member's_sign": {"agree": 3, "disagree": 0}, "on_each_pair's_order": {"agree": 1, "disagree": 0, "too_close_to_tell": 2}, "mean_difference": 0.38, "mean_absolute_difference_as_percent_of_the_mean_size": 13.6, "mean_absolute_difference_in_changes_between_members_as_percent_of_their_mean_size": null}}}, {"quantity": "the change of work function, in eV", "methods_and_checks": ["Plane-wave PAW DFT in VASP 6.6.1, at 0 K with no vibrations. rev-vdW-DF2 relaxed the structures, and r²SCAN+rVV10, optB88-vdW and BEEF-vdW are single points on those. These calculations missed our marks against measured monolayers, as their changes of work function are off by 69 to 87%, mostly too negative, and their energies are unchecked. A second, harder search of 55 random layers found a packing over 0.1 eV lower for 3 of them, by up to 0.3 eV (16%). It moved their changes of work function, which depend strongly on the packing, by about 0.14 eV (12%) on average, and by up to 1.6 eV."], "members": [{"member": "R–COOH → RCOO* + ½ H₂", "note": "A carboxylate has bent over, and binds through its carbon too, with two single C–O bonds. Its dipole is unlike the upright form's.", "rev-vdW-DF2": 0.26, "r²SCAN+rVV10": 0.17, "optB88-vdW": 0.3, "BEEF-vdW": 0.35}, {"member": "R–PO(OH)₂ → RPO₃H* + ½ H₂", "rev-vdW-DF2": -1.69, "r²SCAN+rVV10": -1.83, "optB88-vdW": -1.67, "BEEF-vdW": -1.6}, {"member": "R–SH → RS* + ½ H₂", "rev-vdW-DF2": -1.06, "r²SCAN+rVV10": -1.18, "optB88-vdW": -1.03, "BEEF-vdW": -0.98}], "agreement": {"margin": 0.3, "all methods": {"on_each_member's_sign": {"agree": 2, "disagree": 0, "too_close_to_tell": 1}, "on_each_pair's_order": {"agree": 3, "disagree": 0}}, "r²SCAN+rVV10 against rev-vdW-DF2": {"on_each_member's_sign": {"agree": 2, "disagree": 0, "too_close_to_tell": 1}, "on_each_pair's_order": {"agree": 3, "disagree": 0}, "mean_difference": -0.117, "mean_absolute_difference_as_percent_of_the_mean_size": 11.6, "mean_absolute_difference_in_changes_between_members_as_percent_of_their_mean_size": 2.6}, "optB88-vdW against rev-vdW-DF2": {"on_each_member's_sign": {"agree": 2, "disagree": 0, "too_close_to_tell": 1}, "on_each_pair's_order": {"agree": 3, "disagree": 0}, "mean_difference": 0.03, "mean_absolute_difference_as_percent_of_the_mean_size": 3.0, "mean_absolute_difference_in_changes_between_members_as_percent_of_their_mean_size": 1.0}, "BEEF-vdW against rev-vdW-DF2": {"on_each_member's_sign": {"agree": 2, "disagree": 0, "too_close_to_tell": 1}, "on_each_pair's_order": {"agree": 3, "disagree": 0}, "mean_difference": 0.0867, "mean_absolute_difference_as_percent_of_the_mean_size": 8.6, "mean_absolute_difference_in_changes_between_members_as_percent_of_their_mean_size": 0.5}}}]}